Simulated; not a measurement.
{"material": "Pnma Ni₂Si(001) on I-42m Cu₂ZnSiTe₄(001)", "family": "metals on semiconductors and insulators", "design": {"substrate": "Cu2ZnSiTe4", "film": "Ni2Si", "fit": 1}, "method": "One abrupt interface between two stoichiometric slabs in vacuum, at 0 K, with the film strained to the substrate. Indices are on the axes of each space group's standard setting. Each crystal was relaxed beforehand in r²SCAN+rVV10 in VASP. The learned potential PET-MAD ranked its faces and endings, and with D3 chose the arrangement, and but for magnetic metals and some other magnets set the film's thinning and inner displacements and each slab's far face, which DFT holds as they are. r²SCAN+rVV10 in our DFT code (PAW, 480 eV, dipole correction) relaxed up to 6 Å on each side of the interface, and the same atoms of each slab alone, for up to three pairs of endings. The values are those of the pair with the highest work of separation less the cost of its two cuts, which is the potential's less what the bare slabs gain in DFT. Band edges are those of the unstrained bulk crystals in HSE06, plus any spin–orbit shift from r²SCAN in VASP, lined up by the atoms' potentials in each slab's middle, and followed to the interface along any field there.", "check_against_measurements": {"summary": "The barriers were compared with published measurements on 249 pairs, whatever face was measured and with a pair's two barriers related by its measured gap, and were 0.45 eV off for electrons and 0.53 for holes (root mean square), with the largest misses on wide gaps. Their differences between two substrates under one metal beat predicting none, though for electrons only narrowly without the gaps of over 5 eV, but those between two metals on one substrate didn't: they were 0.44 eV off against 0.38, though 70% of those measured at 0.2 eV or more had the right sign. The works were compared with those of 62 pairs, mostly from liquid drops on ceramics or glass and then raised by 28% (the median by which the solid metals' calculated surface energies exceed their liquids' measured surface tensions), and were 0.76 J/m² too high on average, most of all on nitrides, SiC and diamond, and their differences were worse than predicting none (1.04 against 0.54 J/m²). The dipole is unchecked. Where two metals' barriers were calculated to differ by 0.65 eV or more, the measured difference was typically a third of that, so a ranking of metals is the calculation's, and may not hold in real contacts. The 25 electron barriers that were calculated at 0.6 eV or less, with 1.5 eV or more for holes, were 0.5 eV too low on average. About a fifth of the library was added after this comparison: most of its magnets, ordered alloys and semimetals, every crystal of over 24 atoms, and those with Pr, Nd or a noble gas. Eleven electron barriers with those metals, seven of them Cr's, were then 0.77 eV off, or 0.43 without Cr on BN, which was 2.2 eV too low. Three more were stopped unfinished.", "properties": {"electron barrier": {"bar": "missed, with an error in a change of substrate of 0.63 eV, against a bar of 0.40 and 1.31 for predicting no change", "least_change_taken_as_resolved": "0.65 eV"}, "hole barrier": {"bar": "missed, with an error in a change of substrate of 0.80 eV, against a bar of 0.40 and 1.71 for predicting no change", "least_change_taken_as_resolved": "0.8 eV"}}, "failed": {"a barrier's change between two metals on one substrate": "an error of 0.44 eV, against a bar of 0.40 and 0.38 for predicting no change", "work of separation": "an error in a change of 1.04 J/m², against a bar of 0.45 and 0.54 for predicting no change"}}, "warnings": ["Nothing tests how far the two crystals would react in time, or whether this interface could be grown. Other faces, endings or oxygen contents can give very different values."], "caution": "Some of these results are doubtful; see the notes after them.", "substrate": {"formula": "Cu2ZnSiTe4", "space_group": "I-42m", "lattice_lengths_A": [5.952, 5.952, 11.845], "face": "(001)", "cells_in_the_ending": 1, "outer_planes_before_relaxing": "Cu, Te₂ at 1.4 Å, ZnSi at 3.0 Å (the cut goes through a plane of Cu₂, and leaves it partly filled, with Cu)", "on_the_relaxed_bare_face": "each element's outermost atom lies at a depth of 0.0 Å for Cu, 0.1 Å for Te, 1.7 Å for Zn and 1.7 Å for Si", "hse06_gap_eV": 0.88, "r2scan_rvv10_gap_without_spin_orbit_coupling_eV": 0.5, "spin_orbit_coupling_included": true, "bare_ionisation_energy_eV": 4.82, "bare_electron_affinity_eV": 3.94}, "film": {"formula": "Ni2Si", "space_group": "Pnma", "lattice_lengths_A": [4.913, 3.698, 6.996], "face": "(001)", "cells_in_the_ending": 1, "outer_planes_before_relaxing": "Ni, Si at 0.6 Å, Ni at 1.0 Å, Ni at 1.9 Å", "on_the_relaxed_bare_face": "each element's outermost atom lies at a depth of 0.0 Å for Ni and 0.4 Å for Si", "note": "The lattice lengths are the unstrained crystal's, and the bare levels the strained film's.", "bare_work_function_eV": 4.8}, "fit": "6 cells of Ni₂Si(001) on 3 of Cu₂ZnSiTe₄(001), with [1-10] along [100], in 106.3 Å² and 240 atoms; the film is strained by +2.3% and −4.7% in the plane and +1.6% along its normal", "values": {"electron_barrier_eV": 0.46, "hole_barrier_eV": 0.42, "work_of_separation_J_per_m2": 1.4, "shortest_distance_across_A": 2.38, "interface_dipole_eV": 0.39}, "standard_errors": {}, "definitions": {"electron_barrier_eV": "The substrate's conduction edge less the Fermi level.", "hole_barrier_eV": "The Fermi level less the substrate's valence edge.", "work_of_separation_J_per_m2": "The energy to part the interface into two relaxed slabs, with the film still strained.", "shortest_distance_across_A": "The shortest distance between an atom of the substrate and one of the film.", "interface_dipole_eV": "How far joining raises the film's levels against the substrate's, from where a common vacuum level puts them."}, "search": ["the learned potential PET-MAD, with D3's dispersion, relaxed 48 placings of 3 pairs of endings, and has a work of separation of 1.58 J/m² for this one", "Cu₂ZnSiTe₄ ends, before relaxing and in one cell of its face, in Cu, Te₂ at 1.4 Å, ZnSi at 3.0 Å (the cut goes through a plane of Cu₂, and leaves it partly filled, with Cu)", "Ni₂Si ends, before relaxing and in one cell of its face, in Ni, Si at 0.6 Å, Ni at 1.0 Å, Ni at 1.9 Å"], "other_endings": ["in the same DFT with Ni₂Si ending in Ni, Si at 0.4 Å, Ni at 1.0 Å, Ni at 1.6 Å, which ranks 0.14 J/m² behind: electron barrier 0.37 eV, hole barrier 0.51 eV, dipole +0.26 eV and work of separation 1.21 J/m², with a bare work function of 4.57 eV for Ni₂Si and Si–Cu nearest across (its joined cell's furthest atom, of Cu, moved 2.37 Å; less sure, for a rearranged joined cell and a rearranged bare slab)", "in the same DFT with Ni₂Si ending in Si, Ni at 0.4 Å, Ni at 1.2 Å, Si at 1.6 Å, which ranks 0.35 J/m² behind: electron barrier 0.54 eV, hole barrier 0.34 eV, dipole +0.57 eV and work of separation 1.08 J/m², with a bare work function of 5.05 eV for Ni₂Si and Si–Cu nearest across (its joined cell's furthest atom, of Cu, moved 2.27 Å; less sure, for a rearranged joined cell and a rearranged bare slab)"], "bonding": "shortest distance across 2.38 Å (Ni–Cu, the film's atom first); contacts within 1.17 times their covalent radii and 0.7 Å of both atoms' shortest: Ni–Cu 12.2 per nm² at 2.38–2.88 Å, Si–Cu 3.8 per nm² at 2.40–2.70 Å, Ni–Te 8.5 per nm² at 2.46–2.77 Å", "structure": {"cell_A": [[5.952, 0.0, 0.0], [0.0, 17.856, 0.0], [0.0, 0.0, 50.4]], "symbols": "Cu Te Te Zn Si Te Te Cu Cu Te Te Zn Si Te Te Cu Cu Te Te Zn Si Te Te Cu Cu Te Te Zn Si Te Te Cu Cu Te Te Zn Si Te Te Cu Cu Te Te Zn Si Te Te Cu Cu Te Te Zn Si Te Te Cu Cu Te Te Zn Si Te Te Cu Cu Te Te Zn Si Te Te Cu Cu Te Te Zn Si Te Te Cu Cu Te Te Zn Si Te Te Cu Cu Te Te Zn Si Te Te Cu Ni Si Ni Ni Si Ni Ni Si Ni Ni Si Ni Ni Si Ni Ni Si Ni Ni Si Ni Ni Si Ni Ni Si Ni Ni Si Ni Ni Si Ni Ni Si Ni Ni Si Ni Ni Si Ni Ni Si Ni Ni Si Ni Ni Si Ni Ni Si Ni Ni Si Ni Ni Si Ni Ni Si Ni Ni Si Ni Ni Si Ni Ni Si Ni Ni Si Ni Ni Si Ni Ni Si Ni Ni Si Ni Ni Si Ni Ni Si Ni Ni Si Ni Ni Si Ni Ni Si Ni Ni Si Ni Ni Si Ni Ni Si Ni Ni Si Ni Ni Si Ni Ni Si Ni Ni Si Ni Ni Si Ni Ni Si Ni Ni Si Ni Ni Si Ni Ni Si Ni Ni Si Ni Ni Si Ni Ni Si Ni", "substrate_atoms": 96, "positions_from_the_learned_potential_A": [[2.96, 5.99, 6.99], [1.22, 4.36, 7.12], [4.75, 1.61, 7.12], [2.97, 2.97, 8.62], [5.95, 5.95, 8.7], [4.49, 4.51, 10.22], [1.46, 1.44, 10.22], [5.95, 2.98, 11.65], [2.98, 5.95, 11.65], [4.42, 1.54, 13.08], [1.54, 4.42, 13.08], [5.95, 5.95, 14.61], [2.98, 2.98, 14.61], [1.54, 1.54, 16.15], [4.42, 4.42, 16.15], [2.98, 5.95, 17.57], [5.95, 2.98, 17.57], [1.44, 4.51, 19.0], [4.51, 1.44, 19.0], [2.98, 2.98, 20.54], [5.95, 5.95, 20.54], [4.51, 4.51, 22.07], [1.44, 1.44, 22.07], [5.95, 2.98, 23.5], [2.98, 5.95, 23.5], [4.53, 1.49, 24.96], [1.58, 4.36, 24.91], [0.4, 0.17, 26.46], [3.19, 3.08, 26.43], [2.0, 1.63, 28.12], [4.5, 4.53, 28.04], [0.28, 3.0, 29.42], [2.96, 11.94, 6.99], [1.22, 10.31, 7.12], [4.75, 7.56, 7.12], [2.97, 8.92, 8.62], [5.95, 11.9, 8.7], [4.49, 10.47, 10.22], [1.46, 7.39, 10.22], [5.95, 8.93, 11.65], [2.98, 11.9, 11.65], [4.42, 7.49, 13.08], [1.54, 10.37, 13.08], [5.95, 11.9, 14.61], [2.98, 8.93, 14.61], [1.54, 7.49, 16.15], [4.42, 10.37, 16.15], [2.98, 11.9, 17.57], [5.95, 8.93, 17.57], [1.44, 10.46, 19.0], [4.51, 7.39, 19.0], [2.98, 8.93, 20.54], [5.95, 11.9, 20.54], [4.51, 10.46, 22.07], [1.44, 7.39, 22.07], [5.95, 8.93, 23.5], [2.98, 11.9, 23.5], [4.37, 7.52, 24.85], [1.45, 10.43, 24.88], [5.89, 5.93, 26.29], [2.83, 8.91, 26.33], [1.55, 7.28, 27.78], [3.94, 10.61, 27.8], [5.62, 8.83, 28.58], [2.96, 0.04, 6.99], [1.22, 16.26, 7.12], [4.75, 13.51, 7.12], [2.97, 14.87, 8.62], [5.95, 17.86, 8.7], [4.49, 16.42, 10.22], [1.46, 13.34, 10.22], [5.95, 14.88, 11.65], [2.98, 17.86, 11.65], [4.42, 13.44, 13.08], [1.54, 16.32, 13.08], [5.95, 17.86, 14.61], [2.98, 14.88, 14.61], [1.54, 13.44, 16.15], [4.42, 16.32, 16.15], [2.98, 17.86, 17.57], [5.95, 14.88, 17.57], [1.44, 16.42, 19.0], [4.51, 13.34, 19.0], [2.98, 14.88, 20.54], [5.95, 17.86, 20.54], [4.51, 16.42, 22.07], [1.44, 13.34, 22.07], [5.95, 14.88, 23.5], [2.98, 17.86, 23.5], [4.34, 13.49, 24.97], [1.65, 16.24, 25.07], [5.81, 11.87, 26.4], [3.03, 14.75, 26.94], [0.84, 13.54, 28.21], [4.79, 17.13, 28.4], [4.44, 14.64, 29.25], [4.49, 14.72, 43.41], [2.48, 10.93, 42.87], [4.31, 12.35, 42.54], [2.06, 12.85, 41.66], [3.87, 14.23, 41.3], [1.91, 10.5, 40.54], [3.89, 11.98, 40.05], [1.89, 12.75, 39.34], [4.03, 14.31, 39.0], [2.33, 10.88, 38.1], [4.48, 12.44, 37.77], [2.48, 13.21, 37.06], [4.47, 14.71, 36.49], [2.5, 10.95, 35.78], [4.32, 12.37, 35.47], [2.04, 12.83, 34.55], [3.88, 14.24, 34.21], [1.9, 10.48, 33.53], [3.88, 11.97, 33.02], [1.88, 12.74, 32.24], [4.03, 14.31, 31.88], [2.34, 10.87, 31.06], [4.43, 12.39, 30.7], [2.53, 13.28, 30.06], [0.52, 11.74, 43.41], [4.47, 7.96, 42.87], [0.34, 9.37, 42.54], [4.05, 9.87, 41.66], [5.85, 11.25, 41.3], [3.9, 7.53, 40.54], [5.87, 9.01, 40.05], [3.87, 9.77, 39.34], [0.06, 11.34, 39.0], [4.32, 7.91, 38.1], [0.51, 9.46, 37.77], [4.47, 10.24, 37.06], [0.5, 11.73, 36.49], [4.48, 7.98, 35.78], [0.35, 9.39, 35.48], [4.04, 9.85, 34.57], [5.86, 11.27, 34.23], [3.9, 7.5, 33.51], [5.89, 8.99, 33.03], [3.87, 9.72, 32.29], [0.07, 11.36, 31.91], [4.33, 7.83, 31.01], [0.54, 9.46, 30.76], [4.51, 10.23, 30.18], [4.49, 5.79, 43.41], [2.48, 2.0, 42.87], [4.31, 3.42, 42.54], [2.06, 3.92, 41.66], [3.87, 5.3, 41.3], [1.91, 1.57, 40.54], [3.89, 3.06, 40.05], [1.89, 3.82, 39.34], [4.03, 5.38, 39.0], [2.33, 1.96, 38.1], [4.48, 3.51, 37.77], [2.48, 4.29, 37.06], [4.47, 5.78, 36.49], [2.5, 2.03, 35.78], [4.32, 3.43, 35.49], [2.03, 3.87, 34.55], [3.88, 5.29, 34.26], [1.9, 1.56, 33.44], [3.89, 3.03, 33.08], [1.94, 3.82, 32.2], [4.06, 5.34, 31.94], [2.2, 1.94, 30.87], [4.32, 3.38, 30.82], [2.54, 4.36, 29.93], [2.5, 8.76, 43.41], [0.5, 4.98, 42.87], [2.32, 6.4, 42.54], [0.08, 6.9, 41.66], [1.88, 8.27, 41.3], [5.88, 4.55, 40.54], [1.91, 6.03, 40.05], [5.86, 6.8, 39.34], [2.04, 8.36, 39.0], [0.35, 4.93, 38.1], [2.5, 6.49, 37.77], [0.5, 7.26, 37.06], [2.48, 8.75, 36.49], [0.51, 5.0, 35.78], [2.34, 6.41, 35.49], [0.07, 6.87, 34.56], [1.9, 8.28, 34.25], [5.88, 4.53, 33.52], [1.92, 6.0, 33.07], [5.87, 6.76, 32.26], [2.08, 8.36, 31.94], [0.38, 4.9, 31.03], [2.49, 6.41, 30.82], [0.6, 7.28, 30.14], [0.52, 2.81, 43.41], [4.47, 16.88, 42.87], [0.34, 0.44, 42.54], [4.05, 0.94, 41.66], [5.85, 2.32, 41.3], [3.9, 16.45, 40.54], [5.87, 0.08, 40.05], [3.87, 0.84, 39.34], [0.06, 2.41, 39.0], [4.32, 16.84, 38.1], [0.51, 0.53, 37.77], [4.47, 1.31, 37.06], [0.5, 2.8, 36.49], [4.48, 16.91, 35.78], [0.34, 0.45, 35.46], [4.0, 0.9, 34.53], [5.86, 2.32, 34.25], [3.86, 16.44, 33.45], [5.82, 0.08, 33.0], [3.82, 0.87, 32.16], [0.06, 2.45, 31.94], [4.28, 16.8, 30.99], [0.31, 0.51, 30.74], [4.32, 1.27, 29.89], [2.5, 17.69, 43.41], [0.5, 13.91, 42.87], [2.32, 15.32, 42.54], [0.08, 15.82, 41.66], [1.88, 17.2, 41.3], [5.88, 13.48, 40.54], [1.91, 14.96, 40.05], [5.86, 15.72, 39.34], [2.04, 17.29, 39.0], [0.35, 13.86, 38.1], [2.5, 15.41, 37.77], [0.5, 16.19, 37.06], [2.48, 17.68, 36.49], [0.51, 13.93, 35.78], [2.34, 15.35, 35.46], [0.05, 15.79, 34.54], [1.88, 17.22, 34.2], [5.87, 13.48, 33.47], [1.9, 14.95, 32.99], [5.85, 15.7, 32.23], [2.0, 17.33, 31.83], [0.32, 13.8, 30.93], [2.46, 15.42, 30.71], [0.51, 16.19, 30.04]], "relaxed_positions_A": [[2.96, 5.99, 6.99], [1.22, 4.36, 7.12], [4.75, 1.61, 7.12], [2.97, 2.97, 8.62], [5.95, 5.95, 8.7], [4.49, 4.51, 10.22], [1.46, 1.44, 10.22], [5.95, 2.98, 11.65], [2.98, 5.95, 11.65], [4.42, 1.54, 13.08], [1.54, 4.42, 13.08], [5.95, 5.95, 14.61], [2.98, 2.98, 14.61], [1.54, 1.54, 16.15], [4.42, 4.42, 16.15], [2.98, 5.95, 17.57], [5.95, 2.98, 17.57], [1.44, 4.51, 19.0], [4.51, 1.44, 19.0], [2.98, 2.98, 20.54], [5.95, 5.95, 20.54], [4.51, 4.51, 22.07], [1.44, 1.44, 22.07], [5.95, 2.98, 23.5], [2.98, 5.95, 23.5], [4.54, 1.48, 24.94], [1.59, 4.35, 24.88], [0.41, 0.14, 26.45], [3.2, 3.06, 26.43], [1.96, 1.64, 28.1], [4.48, 4.56, 28.02], [0.29, 3.08, 29.38], [2.96, 11.94, 6.99], [1.22, 10.31, 7.12], [4.75, 7.56, 7.12], [2.97, 8.92, 8.62], [5.95, 11.9, 8.7], [4.49, 10.47, 10.22], [1.46, 7.39, 10.22], [5.95, 8.93, 11.65], [2.98, 11.9, 11.65], [4.42, 7.49, 13.08], [1.54, 10.37, 13.08], [5.95, 11.9, 14.61], [2.98, 8.93, 14.61], [1.54, 7.49, 16.15], [4.42, 10.37, 16.15], [2.98, 11.9, 17.57], [5.95, 8.93, 17.57], [1.44, 10.46, 19.0], [4.51, 7.39, 19.0], [2.98, 8.93, 20.54], [5.95, 11.9, 20.54], [4.51, 10.46, 22.07], [1.44, 7.39, 22.07], [5.95, 8.93, 23.5], [2.98, 11.9, 23.5], [4.36, 7.52, 24.82], [1.45, 10.43, 24.86], [5.88, 5.91, 26.22], [2.83, 8.89, 26.32], [1.52, 7.26, 27.75], [3.94, 10.59, 27.81], [5.6, 8.8, 28.6], [2.96, 0.04, 6.99], [1.22, 16.26, 7.12], [4.75, 13.51, 7.12], [2.97, 14.87, 8.62], [5.95, 17.86, 8.7], [4.49, 16.42, 10.22], [1.46, 13.34, 10.22], [5.95, 14.88, 11.65], [2.98, 17.86, 11.65], [4.42, 13.44, 13.08], [1.54, 16.32, 13.08], [5.95, 17.86, 14.61], [2.98, 14.88, 14.61], [1.54, 13.44, 16.15], [4.42, 16.32, 16.15], [2.98, 17.86, 17.57], [5.95, 14.88, 17.57], [1.44, 16.42, 19.0], [4.51, 13.34, 19.0], [2.98, 14.88, 20.54], [5.95, 17.86, 20.54], [4.51, 16.42, 22.07], [1.44, 13.34, 22.07], [5.95, 14.88, 23.5], [2.98, 17.86, 23.5], [4.33, 13.49, 24.99], [1.7, 16.22, 25.09], [5.81, 11.85, 26.39], [3.03, 14.72, 27.01], [0.82, 13.57, 28.21], [4.75, 17.18, 28.39], [4.42, 14.64, 29.18], [4.51, 14.75, 43.42], [2.5, 10.96, 42.88], [4.33, 12.38, 42.55], [2.08, 12.88, 41.67], [3.89, 14.26, 41.31], [1.93, 10.53, 40.55], [3.91, 12.02, 40.06], [1.91, 12.78, 39.35], [4.05, 14.34, 39.01], [2.35, 10.92, 38.11], [4.5, 12.47, 37.78], [2.5, 13.25, 37.07], [4.49, 14.74, 36.5], [2.52, 10.99, 35.79], [4.33, 12.41, 35.47], [2.03, 12.84, 34.56], [3.84, 14.24, 34.2], [1.89, 10.5, 33.56], [3.87, 11.99, 33.0], [1.85, 12.75, 32.25], [4.01, 14.31, 31.86], [2.36, 10.9, 31.08], [4.43, 12.4, 30.69], [2.52, 13.29, 30.06], [0.54, 11.77, 43.42], [4.49, 7.99, 42.88], [0.36, 9.4, 42.55], [4.07, 9.9, 41.67], [5.87, 11.28, 41.31], [3.92, 7.56, 40.55], [5.89, 9.04, 40.06], [3.89, 9.8, 39.35], [0.08, 11.37, 39.01], [4.34, 7.94, 38.11], [0.53, 9.49, 37.78], [4.49, 10.27, 37.07], [0.52, 11.76, 36.5], [4.5, 8.01, 35.79], [0.37, 9.43, 35.48], [4.03, 9.87, 34.57], [5.83, 11.27, 34.22], [3.88, 7.51, 33.56], [5.88, 9.01, 32.99], [3.85, 9.73, 32.3], [0.06, 11.36, 31.9], [4.36, 7.86, 31.03], [0.59, 9.48, 30.71], [4.52, 10.23, 30.17], [4.51, 5.82, 43.42], [2.5, 2.04, 42.88], [4.33, 3.45, 42.55], [2.08, 3.95, 41.67], [3.89, 5.33, 41.31], [1.93, 1.61, 40.55], [3.91, 3.09, 40.06], [1.91, 3.85, 39.35], [4.05, 5.42, 39.01], [2.35, 1.99, 38.11], [4.5, 3.54, 37.78], [2.5, 4.32, 37.07], [4.49, 5.81, 36.5], [2.52, 2.06, 35.79], [4.34, 3.46, 35.49], [2.02, 3.87, 34.54], [3.84, 5.28, 34.25], [1.88, 1.57, 33.44], [3.88, 3.05, 33.06], [1.9, 3.79, 32.19], [4.06, 5.36, 31.95], [2.21, 1.97, 30.77], [4.34, 3.43, 30.8], [2.52, 4.38, 29.96], [2.52, 8.8, 43.42], [0.52, 5.01, 42.88], [2.34, 6.43, 42.55], [0.1, 6.93, 41.67], [1.9, 8.31, 41.31], [5.9, 4.58, 40.55], [1.92, 6.06, 40.06], [5.87, 6.83, 39.35], [2.06, 8.39, 39.01], [0.37, 4.96, 38.11], [2.51, 6.52, 37.78], [0.52, 7.29, 37.07], [2.5, 8.79, 36.5], [0.53, 5.03, 35.79], [2.35, 6.44, 35.49], [0.06, 6.88, 34.56], [1.87, 8.27, 34.24], [5.86, 4.53, 33.55], [1.91, 6.0, 33.03], [5.85, 6.77, 32.27], [2.09, 8.37, 31.94], [0.37, 4.92, 31.05], [2.55, 6.46, 30.79], [0.63, 7.28, 30.15], [0.54, 2.84, 43.42], [4.49, 16.92, 42.88], [0.36, 0.48, 42.55], [4.07, 0.98, 41.67], [5.87, 2.35, 41.31], [3.92, 16.49, 40.55], [5.89, 0.11, 40.06], [3.89, 0.88, 39.35], [0.08, 2.44, 39.01], [4.34, 16.87, 38.11], [0.53, 0.57, 37.78], [4.49, 1.34, 37.07], [0.52, 2.83, 36.5], [4.5, 16.94, 35.79], [0.36, 0.48, 35.46], [3.99, 0.91, 34.53], [5.83, 2.3, 34.21], [3.85, 16.44, 33.49], [5.81, 0.07, 32.95], [3.79, 0.87, 32.16], [0.04, 2.41, 31.89], [4.29, 16.81, 30.98], [0.38, 0.49, 30.7], [4.42, 1.32, 29.96], [2.52, 17.72, 43.42], [0.52, 13.94, 42.88], [2.34, 15.36, 42.55], [0.1, 15.86, 41.67], [1.9, 17.23, 41.31], [5.9, 13.51, 40.55], [1.92, 14.99, 40.06], [5.87, 15.76, 39.35], [2.06, 17.32, 39.01], [0.37, 13.89, 38.11], [2.51, 15.45, 37.78], [0.52, 16.22, 37.07], [2.5, 17.71, 36.5], [0.53, 13.96, 35.79], [2.35, 15.38, 35.45], [0.04, 15.81, 34.55], [1.85, 17.22, 34.17], [5.85, 13.49, 33.48], [1.89, 14.97, 32.94], [5.81, 15.69, 32.23], [2.0, 17.32, 31.82], [0.31, 13.81, 30.92], [2.48, 15.45, 30.66], [0.49, 16.18, 30.02]], "largest_force_eV_per_A": 0.039}, "notes_on_the_results": {"known_limit": "Against measurements of liquid metals on crystals with a gap, this method's works of separation did worse than predicting no change. They are those of ideal, clean faces, and can be many times the measured ones, above all on diamond, SiC and nitrides. Our DFT code often warns that a k-mesh, which is shifted off Γ, lacks the crystal's symmetry. For 107 bulk crystals with that warning, the HSE06 gaps were within 0.1 eV of VASP's. Its effect on the slabs is untested. ", "warnings": ["Cu₂ZnSiTe₄'s bare levels, and so the dipole, are those of its partly filled plane, and may be far from a real surface's. So may the line-up, where the crystals hardly bond.", "The joined cell has rearranged, moving an atom of Cu in Cu₂ZnSiTe₄ by 1.6 Å, and another search could end elsewhere.", "Alone, the slab of Cu₂ZnSiTe₄ has rearranged, moving an atom of Cu by 2.4 Å. Its bare levels are that slab's, and the work is measured against it."]}, "run_times": ["structure search with the learned potential PET-MAD and D3 (240 atoms): 636 s on 16 vCPUs (AMD EPYC).", "r²SCAN+rVV10 potentials and edges of a bulk crystal in our DFT code (8 atoms): 8 s on 16 vCPUs (AMD EPYC).", "HSE06 band edges of a bulk crystal in our DFT code (8 atoms): 17 s on 16 vCPUs (AMD EPYC).", "r²SCAN+rVV10 relaxation of a slab in our DFT code, 7 runs (96 to 240 atoms): 575 to 3,478 s each on 16 vCPUs (Intel Xeon).", "r²SCAN+rVV10 single point of a slab in our DFT code, 3 runs (240 atoms): 431 to 739 s each on 60 vCPUs (AMD EPYC, Intel Xeon).", "r²SCAN+rVV10 single point of a slab in our DFT code, 4 runs (96 to 144 atoms): 167 to 484 s each on 16 vCPUs (Intel Xeon)."]}